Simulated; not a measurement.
{"film": "amorphous In–W oxide (In:W = 14:1)", "defect": "an oxygen vacancy", "series": "Oxygen vacancies in amorphous In–W oxide (In:W = 14:1), from site to site", "method": "Plane-wave PAW DFT in our DFT code, at the one k-point (¼, ¼, ¼) and at the film's own fixed lattice. r²SCAN found the structures, with the middle of a smooth cutoff at 330 eV in the searches and then at 540 eV. HSE06, DD-PBE0 and HISS are single points at those structures, at 510 eV. DD-PBE0 has 1/ε∞ = 0.24 of exact exchange, by the film's calculated ε∞, and HISS is a double range-separated hybrid. An even number of electrons was relaxed without spin, and then tested for a lower magnetic state in r²SCAN, but in the hybrids' single points only at saddles with a narrow gap, and where W has about a fifth or more of r²SCAN's highest filled level. \"HSE06, relaxed\" is no single point, but has each structure converged again in HSE06. At each charge DFT relaxed starting structures about the site, and for a full shell that stayed there a learned potential proposed more. The lowest form at the site was taken, which needn't be the lowest in the cell. Where hops were searched, it then settled, step by step, into any lower minimum that it reaches with its electrons kept, either over less than 0.2 eV or, if that minimum is no hop away, by a way no higher than its lowest hop. Values are for the settled form unless they say otherwise. No search was made for single electrons on one or two W ions, which r²SCAN may not hold. A vacancy lies at that O site of the perfect film which is left over when all O are matched to those by the least movement, so it can move while trapped electrons stay on some of the same metals. An ionised one often settles at another site, and its main level then includes that move. Annealing, which wasn't done, would let an ionised one find lower sites and the glass close up further about it, and so raise its levels. Where no other start held two electrons, some moved metals or an O by 1 to 3 Å to make room for them, and how fast such a form arises is unknown. A hop moves an O or H by over 1.5 Å to another site, or changes what an H is bonded to. It keeps any trapped electrons at every minimum and saddle on its way, and in r²SCAN has a barrier back of at least 0.15 eV. Its barrier is r²SCAN's highest saddle over the start, with no zero-point energy or correction for images. Where it has several, those within 0.1 eV of that one were tested too, and some lower ones, as where its prefactor is large. Its rate adds the waiting time over any of them that lengthens the wait by a quarter or more in some method. An untested one may still be the slowest. A rate is along that one way, and counts no time in any minimum but the start. A hop's end may fall further. A single hop may be undone, so these aren't the activation energies of diffusion. Climbing-image nudged elastic bands (NEBs) ran towards the likeliest neighbouring minima. A saddle was sought at each hump, and any that converged was relaxed down both sides, until saddles, or NEBs with no hump, joined the two ends, or a few rounds had run. The lowest hops found are given, with each sort of end in turn. Rates are from harmonic transition-state theory with quantum modes and no thermal expansion, times Skodje and Truhlar's tunnelling factor for a parabolic barrier. A prefactor is one saddle's rate divided by exp(−barrier/kT), so it includes the zero-point energy, which the barrier leaves out. Every method's rate has r²SCAN's prefactor, in which any other mode within 15 cm⁻¹ of zero counts as 15. The modes are the whole cell's, at the lower cutoff. Structures and charges are r²SCAN's. A metal counts as bonded to O and to H within 2.65 and 2.45 Å for In and 2.55 and 2.25 Å for W. A bond to O is broken or made if it passes that by 0.15 Å on both sides. Coordinates are in Å from the O, the vacant site, the H or the middle of two H.", "film's_making": "The film is modelled by 6 cubic and periodic cells of 156 atoms, with no surface and no hydrogen of their own. They're fully oxidised (In at +3, W at +6), so no cation dopes them, and they have no carriers. A learned potential cooled each from a melt, at 30 K/ps from 1,900 to 700 K, at no pressure. Its cations began mixed at random, and cells so small can't show whether they would separate. 1 more of this film's cells was dropped for beginning to crystallise. r²SCAN relaxed the cells to zero pressure, though a cube keeps a shear stress, mostly of 1 to 2 GPa, and aged them: it put a vacancy (neutral, and +2) or a proton at each O, or a hydride beside each metal atom, relaxed, undid that and relaxed again, and kept forms that were over 0.04 eV lower with no O–O or metal–metal bond. A wider search can still find lower ones. A sputtered or ALD film isn't made so, and its structure may differ.", "known_errors": "A random sample of defects was repeated, across some tens of amorphous oxides of In or Sn with various other cations. At the same structures, 55 r²SCAN barriers differed in VASP by 0.04 eV (root mean square; 5% of their mean). Against the RPA at the same structures, 227 barriers differed by 14% of their mean in r²SCAN, 8% in HSE06, 7% in DD-PBE0 and 18% in HISS (root mean squares). On average r²SCAN's were 7% lower, and HISS's 7% higher. The following tests are of the same methods in amorphous In–Ga–Zn oxides, and not in this film. At 34 sites r²SCAN's search was repeated with twice the effort and another seed. Of their 50 lowest barriers, 37 stayed within 0.05 eV. The rest moved by a median of 24%, and three several-fold, mostly as the defect began in another form. At the full cutoff and with opposite finite differences, 12 hops' r²SCAN prefactors moved by 0.08 of a decade (root mean square; 20%), but the harmonic approximation itself wasn't tested. Converged again in cells eight times as large, in r²SCAN at the lower cutoff, 61 barriers moved by 0.10 eV (root mean square; 12% of their mean), and most where the defect rearranges the film widely. Nine more had saddles whose filled level lay over r²SCAN's conduction edge or within 0.3 eV of it, and at least four of those ionised. Even with their electrons kept at the defect, the nine fell by 25% on average (17% in HSE06 at those structures), and two by over 75%. ", "lab_check": "Nothing that this method gives for defects in this film has been checked against measurements. Against six measured amorphous oxides with Sn or Mg, HSE06's gaps were on average 31% too narrow, and HISS's and DD-PBE0's 12 and 15% off (root mean squares). What follows is of the same method in oxides of In, Ga and Zn alone. We found no measured barrier or rate that is known to be this defect's, so these values are unchecked. Models of films' anneals and transistors' drift that were built on like calculations have missed their tests against measurements.", "cell": {"atoms": "In56 W4 O96", "side_Å": 12.72, "film's_density_g/cm³": 7.04}, "site": "cell 2, site 125 (In4), an O that was chosen at random, apart from its cell's others", "charges": [{"charge": "+2", "start": {"vacant_O_site_in_the_perfect_film": {"its_metals_(and_how_many_O_each_has)": "In at 2.15 Å (6 O), In at 2.20 Å (5 O), In at 2.24 Å (7 O), In at 2.27 Å (6 O)", "Bader_charge_e": -1.29, "electron's_potential_energy_over_the_mean_at_O_eV": 0.08}}, "search": "13 relaxations at neighbouring places, 24 NEBs and 23 saddles", "hops": [{"hop": "the vacancy moves", "saddles_on_the_way": 1, "film's_change": {"furthest_move": "O by 1.93 Å", "move_over_0.5_Å": "9 O and 8 In", "bonds_broken": "15 In–O", "bonds_made": "14 In–O"}, "saddle": {"its_unstable_mode_moves_most": "In", "moving_O's_metals": "In at 2.07 Å (5 O), In at 2.13 Å (6 O), In at 2.18 Å (5 O)", "atoms_within_3.5_Å_of_the_moving_O_xyz": "O 0.00 0.00 0.00; In -0.93 -1.74 0.59; In 1.63 1.12 0.78; In 0.66 -0.45 -2.03; O -0.81 -1.96 -1.70; O 2.18 0.98 -1.39; In -1.79 1.88 -1.00; O -0.13 2.27 1.67; O -0.12 2.13 -2.23; O -2.23 -0.75 2.02; O -2.86 1.68 0.71; O 3.40 -0.29 0.62; In -1.98 1.42 2.51", "imaginary_wavenumber_cm⁻¹": 60}, "end": {"metals_about_the_emptied_site": "In4"}, "end_over_the_start_eV": {"r²SCAN": -0.34, "HSE06": -0.44, "DD-PBE0": -0.43, "HISS": -0.6}, "barrier_eV": {"r²SCAN": 0.4, "HSE06": 0.41, "DD-PBE0": 0.41, "HISS": 0.38, "HSE06, relaxed": 0.38}, "barrier's_range_across_methods": {"eV": 0.04, "percent_of_their_mean": 9}, "zero-point_change_eV": 0.01, "rates": {"100 °C": {"prefactor_THz": 0.8, "log10_of_the_rate_per_second": {"r²SCAN": 6.6, "HSE06": 6.4, "DD-PBE0": 6.3, "HISS": 6.7, "HSE06, relaxed": 6.8}, "range_in_decades": 0.5}, "250 °C": {"prefactor_THz": 0.83, "log10_of_the_rate_per_second": {"r²SCAN": 8.1, "HSE06": 8.0, "DD-PBE0": 8.0, "HISS": 8.2, "HSE06, relaxed": 8.3}, "range_in_decades": 0.4}, "400 °C": {"prefactor_THz": 0.84, "log10_of_the_rate_per_second": {"r²SCAN": 9.0, "HSE06": 8.9, "DD-PBE0": 8.8, "HISS": 9.1, "HSE06, relaxed": 9.1}, "range_in_decades": 0.3}}, "notes": ["At the end, relaxing in HSE06 led to another structure, with a move of 0.7 Å, so that has no value."]}, {"hop": "the vacancy moves", "saddles_on_the_way": 2, "film's_change": {"furthest_move": "O by 2.60 Å", "move_over_0.5_Å": "9 O and 4 In", "bonds_broken": "13 In–O", "bonds_made": "12 In–O"}, "saddle": {"its_unstable_mode_moves_most": "O", "moving_O's_metals": "In at 2.03 Å (5 O), In at 2.12 Å (6 O), In at 2.34 Å (5 O)", "atoms_within_3.5_Å_of_the_moving_O_xyz": "O 0.00 0.00 0.00; In -1.72 -0.96 0.50; In 0.87 1.90 0.33; In -0.16 0.18 -2.33; O 2.73 0.70 0.11; O 1.18 1.78 -1.85; O -1.71 -1.13 -1.99; In 2.54 -1.25 1.05; O -1.10 2.84 0.59; O -1.17 -2.94 0.91; O 1.53 -0.86 -2.85; O 1.26 1.94 2.48; O 2.02 -2.83 -0.19", "imaginary_wavenumber_cm⁻¹": 31}, "end": {"metals_about_the_emptied_site": "In4"}, "end_over_the_start_eV": {"r²SCAN": -0.85, "HSE06": -0.84, "DD-PBE0": -0.84, "HISS": -0.96, "HSE06, relaxed": -0.85}, "barrier_eV": {"r²SCAN": 0.51, "HSE06": 0.51, "DD-PBE0": 0.51, "HISS": 0.54, "HSE06, relaxed": 0.46}, "barrier's_range_across_methods": {"eV": 0.08, "percent_of_their_mean": 15}, "zero-point_change_eV": 0.01, "rates": {"100 °C": {"prefactor_THz": 5.3, "log10_of_the_rate_per_second": {"r²SCAN": 5.8, "HSE06": 5.8, "DD-PBE0": 5.9, "HISS": 5.5, "HSE06, relaxed": 6.5}, "range_in_decades": 1.0}, "250 °C": {"prefactor_THz": 5.7, "log10_of_the_rate_per_second": {"r²SCAN": 7.8, "HSE06": 7.8, "DD-PBE0": 7.9, "HISS": 7.6, "HSE06, relaxed": 8.3}, "range_in_decades": 0.7}, "400 °C": {"prefactor_THz": 5.8, "log10_of_the_rate_per_second": {"r²SCAN": 8.9, "HSE06": 8.9, "DD-PBE0": 9.0, "HISS": 8.7, "HSE06, relaxed": 9.3}, "range_in_decades": 0.6}}}, {"hop": "the vacancy moves", "saddles_on_the_way": 1, "film's_change": {"furthest_move": "O by 2.71 Å", "move_over_0.5_Å": "12 O and 5 In", "bonds_broken": "16 In–O", "bonds_made": "14 In–O"}, "saddle": {"its_unstable_mode_moves_most": "O", "moving_O's_metals": "In at 2.06 Å (5 O), In at 2.11 Å (6 O), In at 2.25 Å (5 O)", "atoms_within_3.5_Å_of_the_moving_O_xyz": "O 0.00 0.00 0.00; In 0.82 -1.49 1.16; In -0.98 1.84 0.34; In 1.23 0.14 -1.88; O -0.40 1.73 -1.85; O 2.62 -0.61 0.53; O -2.76 0.88 -0.54; In -1.84 0.16 -2.42; O 0.34 -3.02 -0.24; O -0.44 1.79 2.49; O -0.21 -0.99 -2.94; O 0.25 -1.09 3.19; In 2.91 1.35 1.15", "imaginary_wavenumber_cm⁻¹": 107}, "end": {"metals_about_the_emptied_site": "In4"}, "end_over_the_start_eV": {"r²SCAN": -1.08, "HSE06": -1.13, "DD-PBE0": -1.13, "HISS": -1.22, "HSE06, relaxed": -1.16}, "barrier_eV": {"r²SCAN": 0.9, "HSE06": 0.92, "DD-PBE0": 0.92, "HISS": 0.99, "HSE06, relaxed": 0.92}, "barrier's_range_across_methods": {"eV": 0.09, "percent_of_their_mean": 10}, "zero-point_change_eV": 0.01, "rates": {"100 °C": {"prefactor_THz": 0.58, "log10_of_the_rate_per_second": {"r²SCAN": -0.4, "HSE06": -0.7, "DD-PBE0": -0.7, "HISS": -1.7, "HSE06, relaxed": -0.7}, "range_in_decades": 1.2}, "250 °C": {"prefactor_THz": 0.59, "log10_of_the_rate_per_second": {"r²SCAN": 3.1, "HSE06": 2.9, "DD-PBE0": 2.9, "HISS": 2.2, "HSE06, relaxed": 2.9}, "range_in_decades": 0.9}, "400 °C": {"prefactor_THz": 0.6, "log10_of_the_rate_per_second": {"r²SCAN": 5.0, "HSE06": 4.9, "DD-PBE0": 4.9, "HISS": 4.3, "HSE06, relaxed": 4.9}, "range_in_decades": 0.7}}}]}], "note_on_the_runs": "A run of rough relaxations has up to four, with the time of all and the steps of the longest.", "run_times": ["rough r²SCAN relaxations of a search, in our DFT code, 4 runs (155 atoms): 109 to 615 s each on 4 vCPUs (AMD EPYC).", "rough r²SCAN bands, with their saddles and descents, in our DFT code, 24 runs (155 atoms): 314 to 3,678 s each on 4 vCPUs (AMD EPYC, Intel Xeon).", "r²SCAN saddle search and single point, in our DFT code, 3 runs (155 atoms): 348 to 707 s each on 8 vCPUs (AMD EPYC, Intel Xeon).", "single points in HSE06, DD-PBE0, HISS, with the search for lower states, in our DFT code, 6 runs (155 atoms): 41 to 50 s each on one H100.", "HSE06 saddle search and single point, in our DFT code, 3 runs (155 atoms): 31 to 42 s each on one H100.", "r²SCAN relaxation and single point, in our DFT code, 3 runs (155 atoms): 310 to 392 s each on 8 vCPUs (AMD EPYC).", "HSE06 relaxation and single point, in our DFT code, 3 runs (155 atoms): 23 to 26 s each on one H100.", "the whole cell's rough r²SCAN force constants, by finite differences, in our DFT code, 4 runs (155 atoms): 154 to 185 s each on one H100."]}